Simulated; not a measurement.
{"title": "Ordered monolayers of R–NH₂ (R = phenyl) on bare Mo(110)", "method": "Plane-wave PAW DFT in VASP 6.6.1, at 0 K with no vibrations. rev-vdW-DF2 relaxed the structures, and r²SCAN+rVV10, optB88-vdW and BEEF-vdW are single points on those. The three vdW-DFs use VASP's recommended PAW datasets at 500 eV, and r²SCAN+rVV10 harder ones at 600 eV. The single points have real-space projectors, a dipole correction and on a metal a finer mesh of k-points than the relaxations. Smearing is Gaussian, of 0.15 eV on a metal and otherwise 0.03, and energies are extrapolated to none. At each density, rigid molecules with extended chains were packed from random starts, the learned potential PET-MAD-S with D3 relaxed and varied the best of those, and DFT relaxed the lowest few. The free molecule is the lowest of up to four conformers, with its chain extended. Further searches started with a ring lying flat on the face, and at each density also with an upright molecule beside it. That one was free to leave the face.", "known_errors": "This kind of calculation missed our marks against measured monolayers, each of which was compared at its measured density, or else at the one with the lowest energy per molecule. For 33 layers the change of work function was off by 0.5 to 0.6 eV (69 to 87%, by the functional), mostly too negative, which is about as poor as guessing one value. Only 8 of those were measured from a clean face, and there rev-vdW-DF2 was off by 0.4 eV (56%). The tilts of 22 were off by 23° (109%), mostly too large. The thicknesses of 13 were off by 18%, and the densities of 18 by 19%, both mostly too small. The energies are unchecked. A second, harder search of 55 random layers found a packing over 0.1 eV lower for 3 of them, by up to 0.3 eV (16%). It moved their changes of work function, which depend strongly on the packing, by about 0.14 eV (12%) on average, and by up to 1.6 eV. Finer k-points moved 16 layers' energies by at most 0.02 eV (0.3% on average). The layer is a perfect crystal with at most three molecules in its cell, on a flat face. So small a cell can space the heads unevenly, which overstates a layer's crowding. A real layer has disordered chains, domains and pinholes, and may rebuild the face, as thiolates do on Cu, Ag and Au by binding adatoms. The search started from the stated form of the head, with acidic protons free to move, so another form may be lower. No barrier to forming the layer, or to its falling apart, was calculated. The energies leave out the entropy that a gas loses on binding, and any solvent, so they don't by themselves say which density forms. ", "face": {"name": "bare Mo(110)", "made": "The slab was cut from the bulk crystal, with 4 atomic layers. The lowest 2 are held at the bulk's places. It keeps the lattice constants of r²SCAN+rVV10, and was relaxed again in each layer's own cell."}, "molecule": {"formula": "C₆H₇N", "smiles": "Nc1ccccc1", "R": "phenyl"}, "equation": "R–NH₂ → RNH₂*", "notation": "* marks what is on the face, and a negative energy is downhill from the clean face and the gas. A tilt is from the face's normal, and the thickness runs from the clean face's highest atom to each molecule's highest, both other than H, and is averaged over the cell's molecules. The change of work function is that of the vacuum level over the face, against that under the slab.", "layers": [{"molecules_per_nm²": 4.77, "area_per_molecule_Å²": 21.0, "molecules_in_the_cell": 2, "k_points": "6×7", "energy_of_the_equation_per_molecule_eV": {"rev-vdW-DF2": -1.78, "r²SCAN+rVV10": -1.93, "optB88-vdW": -1.75, "BEEF-vdW": -1.14}, "energy_per_area_in_rev-vdW-DF2_eV_per_nm²": -8.5, "change_of_work_function_eV": {"rev-vdW-DF2": -2.27, "r²SCAN+rVV10": -2.38, "optB88-vdW": -2.23, "BEEF-vdW": -2.12}, "work_function_of_the_clean_slab_eV": {"rev-vdW-DF2": 4.85, "r²SCAN+rVV10": 4.77, "optB88-vdW": 4.84, "BEEF-vdW": 4.79}, "tilt_of_each_tail_degrees": [88, 61], "thickness_Å": 4.5, "each_molecule's_bonds_to_the_face_Å": ["C–Mo 2.19, C–Mo 2.24, C–Mo 2.24, N–Mo 2.24, C–Mo 2.42, C–Mo 2.51, C–Mo 2.55, C–Mo 2.56, C–Mo 2.68, C–Mo 2.71, C–Mo 2.79", "none"], "packings_relaxed_with_the_potential": 78, "doubts": ["Some of these results are doubtful; see the notes after them."], "notes_on_the_results": {"doubts": ["Not every molecule has a bond to the face, going by distances.", "A ring has leant over, and binds the metal through its own carbons, so its values are unlike an upright layer's, which in BEEF-vdW is often the lower."]}}, {"molecules_per_nm²": 4.09, "area_per_molecule_Å²": 24.5, "molecules_in_the_cell": 2, "k_points": "6×7", "energy_of_the_equation_per_molecule_eV": {"rev-vdW-DF2": -1.9, "r²SCAN+rVV10": -2.06, "optB88-vdW": -1.88, "BEEF-vdW": -1.27}, "energy_per_area_in_rev-vdW-DF2_eV_per_nm²": -7.8, "change_of_work_function_eV": {"rev-vdW-DF2": -2.15, "r²SCAN+rVV10": -2.27, "optB88-vdW": -2.13, "BEEF-vdW": -2.01}, "work_function_of_the_clean_slab_eV": {"rev-vdW-DF2": 4.85, "r²SCAN+rVV10": 4.77, "optB88-vdW": 4.85, "BEEF-vdW": 4.8}, "tilt_of_each_tail_degrees": [89, 68], "thickness_Å": 4.2, "each_molecule's_bonds_to_the_face_Å": ["C–Mo 2.19, C–Mo 2.22, C–Mo 2.22, N–Mo 2.30, C–Mo 2.49, C–Mo 2.51, C–Mo 2.51, C–Mo 2.51, C–Mo 2.52, C–Mo 2.71, C–Mo 2.78", "none"], "packings_relaxed_with_the_potential": 78, "doubts": ["Some of these results are doubtful; see the notes after them."], "notes_on_the_results": {"doubts": ["Not every molecule has a bond to the face, going by distances.", "A ring has leant over, and binds the metal through its own carbons, so its values are unlike an upright layer's, which in BEEF-vdW is often the lower."]}}, {"molecules_per_nm²": 3.58, "area_per_molecule_Å²": 28.0, "molecules_in_the_cell": 2, "k_points": "4×8", "energy_of_the_equation_per_molecule_eV": {"rev-vdW-DF2": -1.8, "r²SCAN+rVV10": -1.96, "optB88-vdW": -1.73, "BEEF-vdW": -0.97}, "energy_per_area_in_rev-vdW-DF2_eV_per_nm²": -6.4, "change_of_work_function_eV": {"rev-vdW-DF2": -2.15, "r²SCAN+rVV10": -2.28, "optB88-vdW": -2.14, "BEEF-vdW": -2.03}, "work_function_of_the_clean_slab_eV": {"rev-vdW-DF2": 4.87, "r²SCAN+rVV10": 4.77, "optB88-vdW": 4.86, "BEEF-vdW": 4.8}, "tilt_of_each_tail_degrees": [85, 40], "thickness_Å": 4.1, "each_molecule's_bonds_to_the_face_Å": ["C–Mo 2.15, C–Mo 2.24, C–Mo 2.24, N–Mo 2.25, C–Mo 2.41, C–Mo 2.44, C–Mo 2.49, C–Mo 2.53, C–Mo 2.64, C–Mo 2.70, C–Mo 2.76, C–Mo 2.77", "N–Mo 2.44"], "packings_relaxed_with_the_potential": 61, "doubts": ["Some of these results are doubtful; see the notes after them."], "notes_on_the_results": {"doubts": ["A ring has leant over, and binds the metal through its own carbons, so its values are unlike an upright layer's, which in BEEF-vdW is often the lower."]}}], "between_the_densities": {"molecules_per_nm²_with_the_lowest_energy_per_molecule": {"rev-vdW-DF2": 4.09, "r²SCAN+rVV10": 4.09, "optB88-vdW": 4.09, "BEEF-vdW": 4.09}, "one_density_is_within_0.05_eV_of_the_lowest_in_every_method": true, "energy_of_each_added_molecule_eV": {"from 3.58 to 4.09 per nm²": {"rev-vdW-DF2": -2.6, "r²SCAN+rVV10": -2.7, "optB88-vdW": -2.9, "BEEF-vdW": -3.4}, "from 4.09 to 4.77 per nm²": {"rev-vdW-DF2": -1.0, "r²SCAN+rVV10": -1.2, "optB88-vdW": -1.0, "BEEF-vdW": -0.3}}, "note": "An added molecule's energy is a small difference between two layers, which magnifies their errors several times."}, "structure_of_one_layer": {"molecules_per_nm²": 3.58, "cell_Å": [[-0.908, 10.268, 0.0], [-5.446, 0.0, 0.0], [0.0, 0.0, 30.0]], "atoms_Å": ["Mo -1.82 1.28 1.00 held", "Mo -0.91 2.57 3.22 held", "Mo -5.45 3.84 5.46", "Mo -4.53 5.11 7.53", "Mo -2.72 3.85 1.00 held", "Mo -1.82 5.13 3.22 held", "Mo -0.93 6.42 5.44", "Mo -5.41 7.65 7.71", "Mo -3.63 6.42 1.00 held", "Mo -2.72 7.70 3.22 held", "Mo -1.79 8.99 5.42", "Mo 0.03 -0.05 7.72", "Mo -4.54 8.98 1.00 held", "Mo -2.72 0.00 3.22 held", "Mo -1.81 1.28 5.48", "Mo -0.94 2.56 7.56", "Mo -4.54 1.28 1.00 held", "Mo -3.63 2.57 3.22 held", "Mo -2.71 3.84 5.43", "Mo -1.77 5.11 7.70", "Mo -5.45 3.85 1.00 held", "Mo -4.54 5.13 3.22 held", "Mo -3.63 6.41 5.45", "Mo -2.74 7.71 7.63", "Mo -0.91 6.42 1.00 held", "Mo -5.45 7.70 3.22 held", "Mo -4.54 8.99 5.46", "Mo -2.74 0.03 7.57", "Mo -1.82 8.98 1.00 held", "Mo 0.00 0.00 3.22 held", "Mo -4.52 1.29 5.44", "Mo -3.62 2.56 7.72", "N -1.85 5.63 9.88", "C -1.63 7.04 9.67", "C -2.76 7.93 9.77", "C -2.48 9.35 9.49", "C -1.19 9.89 9.92", "C -0.14 8.95 10.08", "C -0.30 7.54 9.93", "H -1.13 5.19 10.47", "H -2.77 5.44 10.30", "H -3.53 7.66 10.50", "H -3.31 10.05 9.73", "H -1.16 10.81 10.52", "H 0.77 9.29 10.58", "H 0.38 6.86 10.44", "N -4.08 2.52 10.11", "C -3.39 3.09 11.21", "C -3.89 4.24 11.84", "C -3.19 4.82 12.91", "C -2.00 4.25 13.36", "C -1.51 3.10 12.73", "C -2.19 2.53 11.66", "H -4.02 1.50 10.07", "H -5.06 2.81 10.05", "H -4.84 4.67 11.51", "H -3.60 5.71 13.39", "H -1.46 4.70 14.19", "H -0.59 2.63 13.09", "H -1.82 1.62 11.18"]}, "run_times": ["rev-vdW-DF2 relaxation of a molecule in VASP, with the learned potential PET-MAD-S choosing the steps (14 atoms): 173 s on 32 vCPUs (AMD EPYC).", "single points of a molecule in VASP, in rev-vdW-DF2, optB88-vdW, BEEF-vdW (14 atoms): 214 s on 32 vCPUs (AMD EPYC).", "single points of a molecule in VASP, in r²SCAN+rVV10 (14 atoms): 139 s on 32 vCPUs (AMD EPYC).", "search over packings with the learned potential PET-MAD-S and D3, 7 runs (52 to 60 atoms): 290 to 393 s each on 32 vCPUs (AMD EPYC, Intel Xeon).", "rev-vdW-DF2 relaxation in VASP, with the learned potential PET-MAD-S choosing the steps, 10 runs (52 to 60 atoms): 883 to 4,614 s each on 32 vCPUs (AMD EPYC, Intel Xeon).", "rev-vdW-DF2 relaxation in VASP, with the learned potential PET-MAD-S choosing the steps, 12 runs (16 to 32 atoms): 679 to 1,971 s each on 16 vCPUs (AMD EPYC, Intel Xeon).", "single points in VASP, in rev-vdW-DF2, optB88-vdW, BEEF-vdW, 3 runs (52 to 60 atoms): 2,630 to 3,487 s each on 32 vCPUs (AMD EPYC).", "single points in VASP, in r²SCAN+rVV10, 6 runs (24 to 60 atoms): 1,952 to 5,086 s each on 32 vCPUs (AMD EPYC, Intel Xeon).", "single points in VASP, in rev-vdW-DF2, with spin, 3 runs (52 to 60 atoms): 967 to 1,085 s each on 32 vCPUs (AMD EPYC).", "single points in VASP, in rev-vdW-DF2, optB88-vdW, BEEF-vdW, 3 runs (24 to 32 atoms): 3,456 to 4,651 s each on 16 vCPUs (AMD EPYC).", "search over packings with the learned potential PET-MAD-S and D3, 2 runs (30 atoms): 129 to 189 s each on 16 vCPUs (AMD EPYC)."]}